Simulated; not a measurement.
{"series": "Wet etching of Si(OH)₃–NHSiH₃ by water", "what_changes": "the number of explicit waters", "about": "These values are gathered from the members' own records, and the series may have further members that aren't given here. A pair of members is compared in the methods that have both. The methods disagree on it if two put it in opposite orders, each by more than any stated margin, and it's otherwise too close to tell if one is within that margin. Signs are counted likewise. A percentage is null where the mean size is within the margin. Agreement between methods doesn't show that they're right.", "quantities": [{"quantity": "the free-energy barrier at 25 °C, in kJ/mol, as the largest rise from the separate reactants, their complex or an intermediate", "methods_and_checks": ["Each cluster is a free molecule, whose name gives the bond that breaks after a dash, or as atoms 1 and 2 of its SMILES, and one step's rate isn't a film's etch rate. The functionals' values are def2-TZVPD single points by PySCF 2.15.1, in SMD water unless another continuum is named, on B3LYP-D4's structures, which a learned potential proposed, and with B3LYP-D4's vibrations. Any CCSD(T) is Psi4 1.11's DLPNO, with MP2's correction to the basis limit and ωB97M-V's solvation. The separate reactants are the cluster alone, and the etchant with its waters, each at 1 mol/L but for water, which is pure. Every method's barrier is along the path whose top is the lowest found by ωB97M-V, though it may start from a minimum beside that path, and every method's highest free energy is on that same path, which needn't be the lowest by the other methods. These calculations missed their check against measurements. ωB97M-V's barriers are 13 kJ/mol (17%) off on average for molecules in water, and order 49 of 53 clearly different pairs rightly, but its differences are about as far off as the measured ones are large. Against films' etch rates it's 27 kJ/mol (30%) off for Si, Ge and their compounds, and 44 (54%) too low for metals' oxides. It orders only 24 of 35 clear pairs of films rightly, and wrongly makes nitride faster than silica in dilute HF, and Ge slower than Si in H₂O₂."], "members": [{"member": "no further water molecules", "note": "Direct.", "ωB97M-V": 123.5, "PBE0-D3(BJ)": 128.6, "r²SCAN-D4": 121.1, "LC-ωPBE-D3(BJ)": 131.6, "CCSD(T)": 131.4, "ωB97M-V in C-PCM": 139.7}, {"member": "1 further water molecule", "note": "Associative.", "ωB97M-V": 98.7, "PBE0-D3(BJ)": 91.6, "r²SCAN-D4": 80.8, "LC-ωPBE-D3(BJ)": 95.8, "CCSD(T)": 109.0, "ωB97M-V in C-PCM": 102.5}, {"member": "2 further water molecules", "note": "Associative.", "ωB97M-V": 93.5, "PBE0-D3(BJ)": 85.3, "r²SCAN-D4": 73.4, "LC-ωPBE-D3(BJ)": 88.6, "CCSD(T)": 103.8, "ωB97M-V in C-PCM": 96.1}, {"member": "3 further water molecules", "note": "Associative.", "ωB97M-V": 88.9, "PBE0-D3(BJ)": 83.7, "r²SCAN-D4": 73.3, "LC-ωPBE-D3(BJ)": 87.9, "CCSD(T)": 98.4, "ωB97M-V in C-PCM": 88.2}, {"member": "4 further water molecules", "note": "Associative.", "ωB97M-V": 87.9, "PBE0-D3(BJ)": 79.9, "r²SCAN-D4": 68.4, "LC-ωPBE-D3(BJ)": 84.2, "ωB97M-V in C-PCM": 89.9}, {"member": "6 further water molecules", "note": "Associative.", "ωB97M-V": 71.1, "PBE0-D3(BJ)": 68.2, "r²SCAN-D4": 59.8, "LC-ωPBE-D3(BJ)": 70.9, "ωB97M-V in C-PCM": 78.4}], "agreement": {"margin": 4.0, "all methods": {"on_each_member's_sign": {"agree": 6, "disagree": 0}, "on_each_pair's_order": {"agree": 13, "disagree": 0, "too_close_to_tell": 2}}, "PBE0-D3(BJ) against ωB97M-V": {"on_each_member's_sign": {"agree": 6, "disagree": 0}, "on_each_pair's_order": {"agree": 13, "disagree": 0, "too_close_to_tell": 2}, "mean_difference": -4.38, "mean_absolute_difference_as_percent_of_the_mean_size": 6.5, "mean_absolute_difference_in_changes_between_members_as_percent_of_their_mean_size": 28.0}, "r²SCAN-D4 against ωB97M-V": {"on_each_member's_sign": {"agree": 6, "disagree": 0}, "on_each_pair's_order": {"agree": 13, "disagree": 0, "too_close_to_tell": 2}, "mean_difference": -14.5, "mean_absolute_difference_as_percent_of_the_mean_size": 15.4, "mean_absolute_difference_in_changes_between_members_as_percent_of_their_mean_size": 38.6}, "LC-ωPBE-D3(BJ) against ωB97M-V": {"on_each_member's_sign": {"agree": 6, "disagree": 0}, "on_each_pair's_order": {"agree": 13, "disagree": 0, "too_close_to_tell": 2}, "mean_difference": -0.767, "mean_absolute_difference_as_percent_of_the_mean_size": 3.7, "mean_absolute_difference_in_changes_between_members_as_percent_of_their_mean_size": 25.9}, "ωB97M-V in C-PCM against ωB97M-V": {"on_each_member's_sign": {"agree": 6, "disagree": 0}, "on_each_pair's_order": {"agree": 14, "disagree": 0, "too_close_to_tell": 1}, "mean_difference": 5.2, "mean_absolute_difference_as_percent_of_the_mean_size": 5.8, "mean_absolute_difference_in_changes_between_members_as_percent_of_their_mean_size": 34.0}, "CCSD(T) against ωB97M-V": {"on_each_member's_sign": {"agree": 4, "disagree": 0}, "on_each_pair's_order": {"agree": 6, "disagree": 0}, "mean_difference": 9.5, "mean_absolute_difference_as_percent_of_the_mean_size": 9.4, "mean_absolute_difference_in_changes_between_members_as_percent_of_their_mean_size": 7.3}}}, {"quantity": "the path's highest free energy above the separate reactants at 25 °C, in kJ/mol", "methods_and_checks": ["Each cluster is a free molecule, whose name gives the bond that breaks after a dash, or as atoms 1 and 2 of its SMILES, and one step's rate isn't a film's etch rate. The functionals' values are def2-TZVPD single points by PySCF 2.15.1, in SMD water unless another continuum is named, on B3LYP-D4's structures, which a learned potential proposed, and with B3LYP-D4's vibrations. Any CCSD(T) is Psi4 1.11's DLPNO, with MP2's correction to the basis limit and ωB97M-V's solvation. The separate reactants are the cluster alone, and the etchant with its waters, each at 1 mol/L but for water, which is pure. Every method's barrier is along the path whose top is the lowest found by ωB97M-V, though it may start from a minimum beside that path, and every method's highest free energy is on that same path, which needn't be the lowest by the other methods. These calculations missed their check against measurements. ωB97M-V's barriers are 13 kJ/mol (17%) off on average for molecules in water, and order 49 of 53 clearly different pairs rightly, but its differences are about as far off as the measured ones are large. Against films' etch rates it's 27 kJ/mol (30%) off for Si, Ge and their compounds, and 44 (54%) too low for metals' oxides. It orders only 24 of 35 clear pairs of films rightly, and wrongly makes nitride faster than silica in dilute HF, and Ge slower than Si in H₂O₂."], "members": [{"member": "no further water molecules", "ωB97M-V": 123.5, "PBE0-D3(BJ)": 128.6, "r²SCAN-D4": 121.1, "LC-ωPBE-D3(BJ)": 131.6, "CCSD(T)": 131.4, "ωB97M-V in C-PCM": 139.7}, {"member": "1 further water molecule", "ωB97M-V": 98.7, "PBE0-D3(BJ)": 91.6, "r²SCAN-D4": 80.8, "LC-ωPBE-D3(BJ)": 95.8, "CCSD(T)": 109.0, "ωB97M-V in C-PCM": 102.5}, {"member": "2 further water molecules", "ωB97M-V": 93.5, "PBE0-D3(BJ)": 85.3, "r²SCAN-D4": 73.4, "LC-ωPBE-D3(BJ)": 88.6, "CCSD(T)": 103.8, "ωB97M-V in C-PCM": 96.1}, {"member": "3 further water molecules", "ωB97M-V": 88.9, "PBE0-D3(BJ)": 83.7, "r²SCAN-D4": 73.3, "LC-ωPBE-D3(BJ)": 87.9, "CCSD(T)": 98.4, "ωB97M-V in C-PCM": 88.2}, {"member": "4 further water molecules", "ωB97M-V": 87.9, "PBE0-D3(BJ)": 79.9, "r²SCAN-D4": 68.4, "LC-ωPBE-D3(BJ)": 84.2, "ωB97M-V in C-PCM": 89.9}, {"member": "6 further water molecules", "ωB97M-V": 71.1, "PBE0-D3(BJ)": 68.2, "r²SCAN-D4": 59.8, "LC-ωPBE-D3(BJ)": 70.9, "ωB97M-V in C-PCM": 78.4}], "agreement": {"margin": 4.0, "all methods": {"on_each_member's_sign": {"agree": 6, "disagree": 0}, "on_each_pair's_order": {"agree": 13, "disagree": 0, "too_close_to_tell": 2}}, "PBE0-D3(BJ) against ωB97M-V": {"on_each_member's_sign": {"agree": 6, "disagree": 0}, "on_each_pair's_order": {"agree": 13, "disagree": 0, "too_close_to_tell": 2}, "mean_difference": -4.38, "mean_absolute_difference_as_percent_of_the_mean_size": 6.5, "mean_absolute_difference_in_changes_between_members_as_percent_of_their_mean_size": 28.0}, "r²SCAN-D4 against ωB97M-V": {"on_each_member's_sign": {"agree": 6, "disagree": 0}, "on_each_pair's_order": {"agree": 13, "disagree": 0, "too_close_to_tell": 2}, "mean_difference": -14.5, "mean_absolute_difference_as_percent_of_the_mean_size": 15.4, "mean_absolute_difference_in_changes_between_members_as_percent_of_their_mean_size": 38.6}, "LC-ωPBE-D3(BJ) against ωB97M-V": {"on_each_member's_sign": {"agree": 6, "disagree": 0}, "on_each_pair's_order": {"agree": 13, "disagree": 0, "too_close_to_tell": 2}, "mean_difference": -0.767, "mean_absolute_difference_as_percent_of_the_mean_size": 3.7, "mean_absolute_difference_in_changes_between_members_as_percent_of_their_mean_size": 25.9}, "ωB97M-V in C-PCM against ωB97M-V": {"on_each_member's_sign": {"agree": 6, "disagree": 0}, "on_each_pair's_order": {"agree": 14, "disagree": 0, "too_close_to_tell": 1}, "mean_difference": 5.2, "mean_absolute_difference_as_percent_of_the_mean_size": 5.8, "mean_absolute_difference_in_changes_between_members_as_percent_of_their_mean_size": 34.0}, "CCSD(T) against ωB97M-V": {"on_each_member's_sign": {"agree": 4, "disagree": 0}, "on_each_pair's_order": {"agree": 6, "disagree": 0}, "mean_difference": 9.5, "mean_absolute_difference_as_percent_of_the_mean_size": 9.4, "mean_absolute_difference_in_changes_between_members_as_percent_of_their_mean_size": 7.3}}}]}